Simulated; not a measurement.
{"series": "Interstitial B at the dislocations of Al", "what_changes": "the dislocation", "about": "These values are gathered from the members' own records, and the series may have further members that aren't given here. A pair of members is compared in the methods that have both. The methods disagree on it if two put it in opposite orders, each by more than any stated margin, and it's otherwise too close to tell if one is within that margin. Signs are counted likewise. A percentage is null where the mean size is within the margin. Agreement between methods doesn't show that they're right.", "quantities": [{"quantity": "the binding energy at the best place found, in eV (positive for attraction)", "methods_and_checks": ["Plane-wave PAW DFT, on periodic arrays of dislocations 1 to 4 nm apart. PBEsol relaxed the structures, or RPBE those of Fe, Co and Ni, and the other methods are single points. This kind of calculation narrowly missed its check against measurements. r²SCAN gave 9 of 13 bindings within a factor of 1.5 (median error 18%), while H in Al, N in Fe, O in Ta and Ag in Al were 36 to 70% too weak. Differences between like cases had 13 of 16 signs right, but a median error of 53%, where 50% was allowed. That covers only the hosts Al, Fe, Ni, Cu, Ag, Ta and W."], "members": [{"member": "1/2⟨110⟩ 60° dislocation"}, {"member": "1/2⟨110⟩ edge dislocation", "PBEsol": 0.5}]}]}